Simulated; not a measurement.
{"formula": "Fr2KAgF6", "space_group": "Fm-3m", "property": "altermagnetism and spin splitting", "method": {"name": "r²SCAN", "program": "dft", "known_error": "Its classing of a given order agreed with a second analysis for all 137 antiferromagnets in our tests, so it is as sure as the calculated order and structure."}, "notes": ["In the calculated order, spins are opposed in half of the Ag–Ag pairs at 6.57 Å and in all at 9.30 Å. The real crystal's pattern can be another.", "The values leave out spin–orbit coupling.", "The remaining notes are on the crystal's structure and ground state.", "Nearly all the compounds of Fr from which the hull is built are copies of like elements' compounds, so a missing competing phase is likelier than usual.", "r²SCAN can choose the wrong magnetic order, or give one to a crystal that really has none."], "caution": "The crystal's structure or ground state is in some doubt; see the notes after the results.", "values": {"is_altermagnet": false, "largest_spin_moment_within_a_sphere_μB": 0.96}, "structure": {"cell": {"a": 9.295}, "sites": [["Fr", "8c", 0.25, 0.25, 0.25], ["K", "4a", 0, 0, 0], ["Ag", "4b", 0.5, 0.5, 0.5], ["F", "24e", 0.2758, 0, 0]], "relaxed_in": "r²SCAN", "starting_structure": "a guess, made by putting other elements into another crystal's structure, with its cell estimated from like compounds, by learned potentials and a fit to DFT's volumes"}, "ground_state": {"method": "r²SCAN", "program": "dft", "energy_above_hull_meV_per_atom": 0, "magnetic_order": "antiferromagnetic"}, "notes_on_the_results": {"notes": ["It isn't an altermagnet, since a translation takes one spin's atoms to the other's, which makes the two spins' bands the same at every k-point. None of the orders that were searched is one.", "The remaining notes are on the crystal's structure and ground state.", "Without a U, the gap in r²SCAN of a compound with moments on an open d shell can be several times too narrow."]}}